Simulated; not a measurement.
{"film": "amorphous In₂O₃", "defect": "one added F", "method": "Plane-wave PAW DFT in our DFT code, at the one k-point (¼, ¼, ¼) and at the film's own fixed lattice. r²SCAN found the structures, with the middle of a smooth cutoff at 330 eV in the searches and then at 540 eV. HSE06, DD-PBE0 and HISS are single points at those structures, at 510 eV. DD-PBE0 has 1/ε∞ = 0.243 of exact exchange, by the film's calculated ε∞, and HISS is a double range-separated hybrid. An even number of electrons was relaxed without spin, and then tested for a lower magnetic state in r²SCAN, but not in the hybrids. \"HSE06, relaxed\" is no single point, but has each structure converged again in HSE06. At each charge DFT relaxed starting structures about the site. Where a first round of those gave a form of the wanted sort, with an even number of electrons, a learned potential proposed more. The lowest form of that sort was taken, which needn't be the lowest in the cell. Where hops were searched, it then settled, step by step, into any lower minimum that it reaches with its charge kept, either over less than 0.2 eV or, if that minimum is no hop away, by a way no higher than its lowest hop. The film wasn't annealed about it. Only the ion F⁻ was searched, between the film's atoms or in the place of an O that it pushes out. The first starts lay within about 3.5 Å of the chosen O, and were followed wherever they relaxed to. A hop moves the defect by over 1.5 Å, or changes which anions are bonded to each other. It keeps its charge all the way, and in r²SCAN has a barrier back of at least 0.15 eV. Ways on which the charge leaves for a band weren't aimed at, and don't count. A move of under 2.5 Å counts only if the ion both loses a metal and gains one. Changing places with an O was hardly searched. A hop may only cross the void that it's in, and leaving that can take several times as much, so the lowest doesn't show how mobile it is. A hop's barrier is r²SCAN's highest saddle over the start, with no zero-point energy or correction for images. Where it has several, those within 0.1 eV of that one were tested too, and some lower ones, as where its prefactor is large. Its rate adds the waiting time over any of them that lengthens the wait by a quarter or more in some method. An untested one may still be the slowest. A rate is along that one way, and counts no time in any minimum but the start. A hop's end may fall further. A single hop may be undone, so these aren't the activation energies of diffusion. Rates are from harmonic transition-state theory with quantum modes and no thermal expansion, times Skodje and Truhlar's tunnelling factor for a parabolic barrier. A prefactor is one saddle's rate divided by exp(−barrier/kT), so it includes the zero-point energy, which the barrier leaves out. Every method's rate has r²SCAN's prefactor, in which any other mode within 15 cm⁻¹ of zero counts as 15. A hop is a site's lowest of its sort in r²SCAN, even where the defect would sooner ionise. A site has no value where none of that sort was converged, and may have none where its search suggests a lower one, so those that have one needn't be typical. Nor has it one in a method in which the hop is shallow, with a filled level at its start or a counted saddle over the conduction edge or within 0.3 eV of it. Of a site's hops that end with the same sort of bonds among anions, only the lowest counts, and none does where a lower way was left unjoined. Two sites that lead to one form and hop count once. Each quantity is over the sites that have it in all the methods shown, if there are at least four, and a method that lacks over a fifth of its sites isn't shown. Any groups are by the metals about the defect's anion at the start.", "film's_making": "The film is modelled by 7 cubic, periodic and stoichiometric cells of 180 atoms, with no surface and no hydrogen of their own. A learned potential cooled each from a melt, at 30 K/ps from 1,900 to 700 K, at no pressure. Most compositions were cooled more slowly, but those like this one then tend to crystallise. 5 more of this film's cells were dropped for beginning to crystallise. r²SCAN relaxed the cells to zero pressure, though a cube keeps a shear stress of about 1 GPa, and aged them: it put a vacancy (neutral, and +2) or a proton at each O, or a hydride beside each metal atom, relaxed, undid that and relaxed again, and kept any form that was over 0.04 eV lower with no O–O or metal–metal bond. A wider search can still find lower ones. A sputtered or ALD film isn't made so, and its structure may differ.", "known_errors": {"hops": "At 14 sites of seven such defects in two compositions, r²SCAN's search was repeated with about twice the starts and paths. Two, of F and Cl in an O's place, found lower starts and hadn't ended. Of the others' 14 lowest barriers, eight stayed within 0.05 eV, and six fell, by 3 to 23%, so a lower hop is often missed. Converged again in cells four times as large, in r²SCAN at the lower cutoff, 13 barriers moved by 0.06 eV (root mean square; 4% of their mean), and one of them by about 20%. Another, which moves 26 atoms, didn't converge there. At the same structures, 94 r²SCAN barriers, none of them O₂'s, differed in VASP by 0.05 eV (root mean square; 4% of their mean), and the oxide ion's by 9%. Against the RPA at the same structures, 131 barriers of F, Cl, N₂ and the oxide ion differed by 8% in r²SCAN, 4% in HSE06, 5% in DD-PBE0 and 14% in HISS (root mean squares, over their mean of 1.3 eV). These defects' prefactors weren't tested, and nor was the harmonic approximation."}, "lab_check": {"hops": "We know of no measured barrier or rate that is surely this defect's, so these values are unchecked."}, "density_g/cm³": 6.77, "sites": "14 in 7 cells, each an O that was chosen at random, apart from its cell's others", "of_which_are_in_a_lower_form_of_their_cell,_to_which_the_defect_led,_and_needn't_be_typical": 2, "sites_at_which_a_hop_was_found,_by_charge": {"−1": 14}, "the barrier of the lowest hop found at charge −1 (F moves to another place), in eV": {"sites": 11, "mean": {"r²SCAN": 0.94, "HSE06": 0.97, "DD-PBE0": 0.97, "HISS": 1.05, "HSE06, relaxed": 0.97}, "standard_deviation": {"r²SCAN": 0.39, "HSE06": 0.38, "DD-PBE0": 0.38, "HISS": 0.4, "HSE06, relaxed": 0.38}, "least": {"r²SCAN": 0.28, "HSE06": 0.28, "DD-PBE0": 0.28, "HISS": 0.3, "HSE06, relaxed": 0.27}, "most": {"r²SCAN": 1.44, "HSE06": 1.53, "DD-PBE0": 1.52, "HISS": 1.7, "HSE06, relaxed": 1.51}}, "log10 of the rate per second of the lowest hop found at charge −1 (F moves to another place), at 100 °C": {"sites": 11, "mean": {"r²SCAN": 0.0, "HSE06": -0.4, "DD-PBE0": -0.4, "HISS": -1.5, "HSE06, relaxed": -0.4}, "standard_deviation": {"r²SCAN": 5.4, "HSE06": 5.2, "DD-PBE0": 5.2, "HISS": 5.4, "HSE06, relaxed": 5.2}}, "log10 of the rate per second of the lowest hop found at charge −1 (F moves to another place), at 250 °C": {"sites": 11, "mean": {"r²SCAN": 3.6, "HSE06": 3.4, "DD-PBE0": 3.4, "HISS": 2.6, "HSE06, relaxed": 3.3}, "standard_deviation": {"r²SCAN": 3.9, "HSE06": 3.7, "DD-PBE0": 3.7, "HISS": 3.8, "HSE06, relaxed": 3.8}}, "log10 of the rate per second of the lowest hop found at charge −1 (F moves to another place), at 400 °C": {"sites": 11, "mean": {"r²SCAN": 5.6, "HSE06": 5.4, "DD-PBE0": 5.4, "HISS": 4.8, "HSE06, relaxed": 5.4}, "standard_deviation": {"r²SCAN": 3.1, "HSE06": 2.9, "DD-PBE0": 2.9, "HISS": 3.0, "HSE06, relaxed": 3.0}}}